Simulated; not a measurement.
{"property": "local vibrational modes of a defect", "host": "4H-SiC", "formula": "SiC", "defect": "a vacancy of Si paired with an interstitial F", "symbol": "v_Si–F_i", "charge": "-3", "space_group_of_the_host": "P6_3mc", "series": ["Local modes of an interstitial F paired with another defect, in 4H-SiC", "Local modes of v_Si–F_i in 4H-SiC, by charge", "Local modes of v_Si–F_i(-3) across hosts"], "method": "Every value is calculated by DFT, and not measured, in the plane-wave PAW program VASP 6.6.1, and is in the meta-GGA r²SCAN unless it's under another method's name. The cell has 96 sites, on the lattice of r²SCAN in our DFT code, with one mean-value k-point, a cutoff of 500 eV and the PAW files C_GW_new, F_GW_new and Si. Its charge has a uniform background, and its forces no correction for that. Each run began with a rough one in PBEsol, from neutral atoms, whose mismatch in charge can set off a BRMIX warning there. The form and spin that it starts from were the lowest at this charge in HSE06, in a search of many sites, shapes and spins in our DFT code, on an earlier build, in which this charge is stable for some Fermi levels. That leaves out states whose carrier spreads into the host's bands. Such a search misses a lower form in about 4% of cases. r²SCAN relaxed that start, and moved the light atom (F#1) by ±0.02 Å along three axes. The other force constants began as the perfect supercell's in r²SCAN, with guessed springs for new bonds. Those that a local mode needs were then calculated, by further moves along it, until at least 95% of it lay along calculated moves. That analysis is by our own code. To compare methods, the screened hybrid HSE06 and the GGAs PBEsol and RPBE were each set to relax the defect in that cell, and to move it there along the highest of those modes, up to three (only the highest of a degenerate set), allowing for a small change in their shape. All keep that one lattice. Each method's own would change its values. There is no dispersion term, spin–orbit coupling, temperature or zero-point expansion of the lattice.", "lab_check": "For modes of heavier atoms, r²SCAN passed a check against 45 measured lines in semiconductors, with none in an oxide. It found no mode for one. Its harmonic values of the rest were 2.0% off on average and 9% at worst, and its changes between defects in one host were 8% off, with the right sign in 269 of the 270 that were over 3%. HSE06 was about 2% off, and PBEsol and RPBE 3 to 4% too low. Over both H and heavier atoms, 45 isotope shifts were 4.6% off. Most of the measured lines were read in abstracts, reviews and tables, and no mode in a gap of the host's bands was among them.", "known_error": "In 95 defects in oxides, nitrides and other crystals with wide gaps, a cell of about twice this size changed local modes by 0.5% on average and 2.6% at most, but for one that relaxed otherwise. A 2×2×2 k-mesh changed those of about 120 defects by 0.2% on average and 3% at most. Harder PAW files at 950 eV changed 115 defects' modes by 0.5% on average and 7% at most. Moving every atom changed three defects' by at most 0.2%. A mode near a band's edge can count as local in one cell and not in another, and one can be missed if it's weakly localised, above all in a gap, or if it lies mostly on a displaced neighbour. Under 1,000 cm⁻¹ HSE06's values, which come from its forces, are now and then rough. ", "definitions": "A local mode here lies outside the perfect crystal's phonon bands (over 1% above their top, or in a gap and 2.5% clear of them), and has at least 30% of its kinetic energy on the light atoms and their neighbours. The defect's other atoms may have modes of their own, which are given apart, and only where they were calculated and lie over 2% above the bands. The point group is that of the atoms within about 3 Å of the defect, to 0.05 Å. Modes that it makes degenerate are given as one, at their mean, since the cell's shape and its k-points can split them, and can lower the point group too. Wavenumbers are harmonic unless they're called anharmonic, and are for each element's commonest isotope. Whether a mode shows in infrared absorption or Raman scattering isn't calculated. A light atom's force constants and own wavenumbers are with every other atom held, along its three principal axes, and aren't lines of a spectrum. Its quartiles are those of the wavenumbers among which its kinetic energy along that axis is shared once all atoms move. Inside the host's bands these are rough, since they rest mostly on the perfect crystal's force constants, and are no sharp lines. A small v is a vacancy.", "structure_in_r²SCAN": {"shape": "One F lies 0.69 Å from a 4-fold site of Si, with 1 C at 1.41 Å.", "point_group": "Cs", "atoms_Å": {"F#1": "0.000 0.000 0.000", "C#2": "-0.022 -1.307 -0.532"}, "largest_force_left_eV/Å": 0.005}, "electrons_in_r²SCAN": {"net_spin_μB": 0, "least_gap_within_one_spin_at_the_k_point_eV": 1.49, "energies_of_other_net_spins_above_it_unrelaxed_eV": {"2 μB": 1.57}}, "top_of_the_host's_phonon_bands_in_r²SCAN": "956 cm⁻¹, from the force constants of a perfect cell of 160 sites. Those lack the long-range field of the longest longitudinal optical waves, which may lie higher, or in a gap. Without that field a gap among the optical bands can also close, and a mode in it then isn't listed.", "local_modes": [{"r²SCAN_wavenumber_cm⁻¹": 1003, "degeneracy": 1, "lies": "5% above the host's phonon bands, but so near them that the longest longitudinal optical waves, which the cell lacks, may reach it", "motion": "It mainly stretches C#2–F#1.", "shares_of_its_kinetic_energy": {"C#2": 0.6, "F#1": 0.37}, "moves_for_a_longest_of_1": {"F#1": "0.00 0.58 0.23", "C#2": "-0.02 -0.92 -0.40"}, "changes_of_bonds_with_those_moves": {"F#1–C#2": 1.62}, "direction_of_F#1's_move": "69° from the c axis", "isotopes_in_r²SCAN": [{"change": "¹³C in place of ¹²C at C#2", "wavenumber_cm⁻¹": 979, "shift_cm⁻¹": -23.4}], "by_method_cm⁻¹": {"r²SCAN": 1003, "HSE06": 1072, "PBEsol": 992, "RPBE": 970}, "methods'_range_as_%_of_their_mean": 10.1}], "light_atoms_in_r²SCAN": [{"atom": "F#1", "neighbours_Å": {"C#2": 1.411}, "principal_axes": [{"axis": "-0.01 -0.93 -0.37", "force_constant_eV/Å²": 33.9, "own_wavenumber_cm⁻¹": 696, "quartiles_cm⁻¹": [330, 520, 1000]}, {"axis": "0.01 -0.37 0.93", "force_constant_eV/Å²": 3.93, "own_wavenumber_cm⁻¹": 237, "quartiles_cm⁻¹": [170, 170, 240]}, {"axis": "1.00 0.00 -0.01", "force_constant_eV/Å²": 2.66, "own_wavenumber_cm⁻¹": 195, "quartiles_cm⁻¹": [130, 130, 130]}]}], "bonds_by_method_Å": {"F#1–C#2": {"r²SCAN": 1.411, "HSE06": 1.393, "PBEsol": 1.408, "RPBE": 1.421}}, "host_crystal": {"primitive_cell_Å": ["3.0779 0.0000 0.0000", "-1.5390 2.6655 0.0000", "0.0000 0.0000 10.0772"], "supercell_matrices": {"96 sites": [[4, 2, 0], [-2, 2, 0], [1, 2, 1]]}}, "run_times": ["r²SCAN relaxation, force constants and local modes, in VASP, in the small cell (96 atoms): 935 s on 16 vCPUs (AMD EPYC).", "HSE06 relaxation and displacements, in VASP, in the small cell (96 atoms): 945 s on 32 vCPUs (Intel Xeon).", "PBEsol relaxation and displacements, in VASP, in the small cell (96 atoms): 224 s on 16 vCPUs (AMD EPYC).", "RPBE relaxation and displacements, in VASP, in the small cell (96 atoms): 153 s on 16 vCPUs (AMD EPYC).", "r²SCAN single point at another spin, in VASP, in the small cell (96 atoms): 206 s on 16 vCPUs (AMD EPYC)."]}